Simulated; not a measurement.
{"property": "nucleation of a metal on a surface: a small cluster, flat against heaped", "metal": "Al", "atoms": 2, "substrate": "bare GaN(10-10)", "series": ["Al clusters on bare GaN(10-10), by the number of atoms", "Clusters of 2 atoms on bare GaN(10-10), by the metal", "Clusters of 2 Al atoms, by the substrate"], "slab": "The slab was cut from the bulk crystal, with 4 bilayers and a bare, relaxed back. The lowest 2 are held. Its cell has 96 atoms.", "method": "Plane-wave PAW DFT, with a dipole correction, a 2×2 k-mesh and 0.03 eV of Gaussian smearing, from which the energies are extrapolated to none. r²SCAN+rVV10 (cutoff 510 eV) chose the structures. PBEsol (510 eV) and rev-vdW-DF2 (510 eV) relaxed those again wherever they give a value, with no wider search. All are on r²SCAN+rVV10's lattice. HSE06+D3(BJ) (510 eV) gives single points on r²SCAN+rVV10's structures. In the DFT code each final energy had a search for lower electronic states with collinear spins, which doesn't try every magnetic order. There is no spin–orbit, zero-point or thermal term, and no vibrations were calculated. The free atom is in each method's lowest state, which needn't be the real atom's.", "search": "The learned potentials PET-MAD-S v1.6.0 and PET-OMat-S v1.0.0 (with D3) and a third one relaxed 350 random, grown and altered starts, and any that split or came within 4.3 Å of its periodic image was dropped. r²SCAN+rVV10 at 450 eV on a 1×1 k-mesh shifted off Γ began to relax 10 of their low structures, and went on with 5, of which 1 had the full settings. A potential also chose some of the relaxations' steps, but every structure here ends on DFT's own forces (at most 0.06 eV/Å, or 0.08 in the other relaxed methods).", "definitions": "A cluster is heaped if an atom sits on top of others, or stands over 1.2 Å above one and clearly further from the slab, so an upright one counts. Any other is called flat, and can be tilted, puckered or even three-dimensional. Either may be a saddle. One under which a bond of the slab has parted counts apart, as reacted. Reactions, alloying and defects weren't searched for. But for their difference, the energies are of the lower of flat and heaped, and a positive binding is a gain.", "known_errors": "This method missed our own marks against measurements. In r²SCAN+rVV10, dimers' binding on metals had a median error of 47% (0.09 eV; always guessing the measured median gives 34%), too strong in 6 of 14, with the right sign in 10 of 11 changes over 0.1 eV. Lone atoms' binding, nearly all on metals, had a median error of 26% (0.53 eV; always guessing the measured median gives 15%), too strong in 21 of 26, with the right sign in 48 of 62 changes over 0.1 eV. Whether the flat cluster of six is the lower gave the observed wetting in 50 of 59 pairs, and wrongly said 'wets' in 9 and 'does not wet' in 0, while guessing that metals alone are wetted gets 50. No nitride, silica or passivated face was among these. A search of twice the effort from another seed, on 25 random pairs of this sort, ended over 0.1 eV lower for 8 of 129 structures and as much higher for 1 (by at most 1.2 eV, or 11% of that one's binding against free atoms). It found 6 forms that the first hadn't, and missed 3. With a denser mesh (and a metal one layer thicker) or a wider sheet, the binding per atom of 12 clusters of four against free atoms moved by at most 0.09 eV (2%). Heaped less flat moved by at most 0.11 eV (10% of its mean size), but for one case whose new search missed the lowest heap, by 2.0 eV.", "doubts": ["Some of these results are doubtful; see the notes after them."], "energies_eV": {"binding per atom, against lone adatoms": {"r²SCAN+rVV10": 0.31, "PBEsol": 0.4, "rev-vdW-DF2": 0.3, "HSE06+D3(BJ)": 0.33}, "binding of the last atom, against a lone adatom": {"r²SCAN+rVV10": 0.62, "PBEsol": 0.81, "rev-vdW-DF2": 0.6, "HSE06+D3(BJ)": 0.66}, "energy per atom over the bulk metal": {"r²SCAN+rVV10": 0.34, "PBEsol": 0.45, "rev-vdW-DF2": 0.15}, "binding per atom, against free atoms": {"r²SCAN+rVV10": 3.4, "PBEsol": 3.36, "rev-vdW-DF2": 3.2, "HSE06+D3(BJ)": 3.37}}, "agreement_on_the_sign": {"binding per atom, against lone adatoms": "all 4 methods agree"}, "forms_not_found": {"heaped": "Of the heaped structures that r²SCAN+rVV10 followed, 3 became flat."}, "structures_in_r²SCAN+rVV10": {"surface_cell_ang": [[10.85, 0.0], [-4.94, 9.09]], "flat": {"shape": "a line", "raised_atoms": 0, "distances_between_neighbours_ang": [2.66], "each_atom's_nearest_in_the_slab_ang": ["N 1.87", "N 1.91"], "heights_over_the_clean_slab's_highest_atom_but_H_ang": [1.74, 1.54], "largest_move_of_a_slab_atom_but_H_ang": 0.48, "bader_charge_e": 2.01, "atoms'_Hirshfeld_moments_muB": [0.0, 0.0], "moment_of_the_cell_muB": 0.0, "highest_filled_and_lowest_empty_level_on_the_mesh_from_the_vacuum_eV": [-4.53, -3.41], "binding_within_the_cluster_lifted_off_and_frozen_eV": 1.63, "binding_of_that_frozen_cluster_to_the_slab_eV": 5.17, "distance_to_its_periodic_image_ang": 8.2, "atoms_from_its_middle_ang": ["Al 1.32 -0.12 0.10", "Al -1.32 0.12 -0.10"], "nearest_slab_atoms_ang": ["N 1.63 0.42 -1.66", "N -1.12 -1.07 -1.58", "Ga 2.65 -1.39 -1.49", "Ga -2.73 1.77 -1.46", "Ga 0.00 0.26 -2.63", "N -0.98 1.91 -2.54", "Ga -2.88 -1.30 -2.49"]}}, "states_in_HSE06+D3(BJ)": {"flat": {"moment_of_the_cell_muB": 0.0, "highest_filled_and_lowest_empty_level_on_the_mesh_from_the_vacuum_eV": [-4.66, -3.01]}, "clean slab": {"band_edges_from_the_vacuum_on_a_2x2_mesh_through_Gamma_eV": [-6.27, -3.46]}}, "lone_adatom": {"binding_against_the_free_atom_eV": {"r²SCAN+rVV10": 3.09, "PBEsol": 2.95, "rev-vdW-DF2": 2.9, "HSE06+D3(BJ)": 3.04}, "in_r²SCAN+rVV10": {"each_atom's_nearest_in_the_slab_ang": ["N 1.90"], "heights_over_the_clean_slab's_highest_atom_but_H_ang": [1.66], "largest_move_of_a_slab_atom_but_H_ang": 0.45, "bader_charge_e": 0.93, "atoms'_Hirshfeld_moments_muB": [0.6], "moment_of_the_cell_muB": 1.0, "highest_filled_and_lowest_empty_level_on_the_mesh_from_the_vacuum_eV": [-4.51, -3.88]}}, "free_atom's_unpaired_electrons": {"r²SCAN+rVV10": 1.0, "PBEsol": 1.0, "rev-vdW-DF2": 1.0, "HSE06+D3(BJ)": 1.0}, "bulk_metal_cohesive_energy_eV": {"r²SCAN+rVV10": 3.74, "PBEsol": 3.81, "rev-vdW-DF2": 3.35}, "clean_slab_in_r²SCAN+rVV10": {"band_edges_from_the_vacuum_on_a_2x2_mesh_through_Gamma_eV": [-5.87, -3.91]}, "notes_on_the_results": {"doubts": ["The lone adatom is only metastable. A separate search found one that stretches or opens a bond of the surface, and is more strongly bound by 1.69 eV in r²SCAN+rVV10 (35% of its binding)."]}, "run_times": ["relaxations with a learned potential, and not DFT, 6 runs (97 to 98 atoms): 1 to 7 s each on one shared H100.", "search for a cluster's structures on the learned potential PET-MAD-S v1.6.0, 2 runs (97 to 98 atoms): 229 to 468 s each on 8 vCPUs (AMD EPYC).", "search for a cluster's structures on the learned potential PET-OMat-S v1.0.0, 2 runs (97 to 98 atoms): 157 to 395 s each on 8 vCPUs (AMD EPYC).", "r²SCAN+rVV10 points of a first look at a cluster, in the DFT code, 8 runs (97 to 98 atoms): 134 to 233 s each on 8 vCPUs (AMD EPYC 9755).", "r²SCAN+rVV10 points of a first look at a cluster (first steps chosen on PET-MAD-S v1.6.0, corrected to them), in the DFT code, 3 runs (97 to 98 atoms): 149 to 188 s each on 8 vCPUs (AMD EPYC 9755).", "r²SCAN+rVV10 points of a first look at a cluster (first steps chosen on PET-OMat-S v1.0.0, corrected to them), in the DFT code, 5 runs (97 to 98 atoms): 167 to 363 s each on 8 vCPUs (AMD EPYC 9755).", "r²SCAN+rVV10 points that relax a cluster (first steps chosen on PET-MAD-S v1.6.0, corrected to them), in the DFT code, 2 runs (97 to 98 atoms): 58 to 216 s each on 8 vCPUs (AMD EPYC 9755).", "r²SCAN+rVV10 points that relax a cluster, in the DFT code, 3 runs (97 to 98 atoms): 61 to 159 s each on 8 vCPUs (AMD EPYC 9755).", "r²SCAN+rVV10 points that relax a cluster (first steps chosen on PET-OMat-S v1.0.0, corrected to them), in the DFT code, 4 runs (97 to 98 atoms): 379 to 1,122 s each on 8 vCPUs (AMD EPYC 9755).", "r²SCAN+rVV10 points that relax a cluster, with the search for lower states (first steps chosen on PET-MAD-S v1.6.0, corrected to them), in the DFT code (98 atoms): 311 s on 16 vCPUs (Intel Xeon).", "PBEsol points that relax a cluster, with the search for lower states (first steps chosen on PET-MAD-S v1.6.0, corrected to them), in the DFT code (98 atoms): 108 s on 16 vCPUs (AMD EPYC).", "rev-vdW-DF2 points that relax a cluster, with the search for lower states (first steps chosen on PET-MAD-S v1.6.0, corrected to them), in the DFT code (98 atoms): 145 s on 16 vCPUs (AMD EPYC).", "HSE06+D3(BJ) single point of a cluster on its slab, with the search for lower states, in the DFT code, 2 runs (97 to 98 atoms): 854 to 1,141 s each on 32 vCPUs (AMD EPYC, Intel Xeon).", "r²SCAN+rVV10 single points of a cluster lifted off its slab, with the search for lower states, in the DFT code (2 atoms): 151 s on 8 vCPUs (AMD EPYC 9755).", "r²SCAN+rVV10 relaxation of a clean slab (96 atoms): 117 s on 16 vCPUs (AMD EPYC).", "test of whether clusters break a slab's bonds, on the learned potential PET-MAD-S v1.6.0 (100 atoms): 125 s on 4 vCPUs (Intel Xeon).", "test of whether clusters break a slab's bonds, on the learned potential PET-OMat-S v1.0.0 (100 atoms): 81 s on 4 vCPUs (Intel Xeon).", "drawing of a cluster's random starts, 14 runs (97 to 102 atoms): 2 to 4 s each on 4 vCPUs (AMD EPYC, Intel Xeon).", "r²SCAN+rVV10 points that relax a cluster, with the search for lower states, in the DFT code (97 atoms): 738 s on 16 vCPUs (Intel Xeon).", "PBEsol relaxation of a clean slab, 2 runs (96 atoms): 19 to 77 s each on 16 vCPUs (AMD EPYC).", "PBEsol points that relax a cluster, with the search for lower states, in the DFT code (97 atoms): 254 s on 16 vCPUs (Intel Xeon).", "rev-vdW-DF2 relaxation of a clean slab, 2 runs (96 atoms): 31 to 127 s each on 16 vCPUs (AMD EPYC).", "rev-vdW-DF2 points that relax a cluster, with the search for lower states, in the DFT code (97 atoms): 345 s on 16 vCPUs (Intel Xeon).", "r²SCAN+rVV10 single point of a clean slab, with the search for lower states, in the DFT code (96 atoms): 79 s on 16 vCPUs (AMD EPYC).", "r²SCAN+rVV10 states of a free atom in the DFT code (1 atoms): 249 s on 8 vCPUs (AMD EPYC).", "r²SCAN+rVV10 relaxation of a bulk metal in the DFT code (1 atoms): 8 s on 8 vCPUs (AMD EPYC).", "r²SCAN+rVV10 single point of a clean slab, for its band edges, in the DFT code (96 atoms): 9 s on one H200.", "PBEsol single point of a clean slab, with the search for lower states, in the DFT code (96 atoms): 59 s on 16 vCPUs (AMD EPYC).", "PBEsol states of a free atom in the DFT code (1 atoms): 78 s on 8 vCPUs (AMD EPYC).", "PBEsol relaxation of a bulk metal in the DFT code (1 atoms): 6 s on 8 vCPUs (AMD EPYC).", "rev-vdW-DF2 single point of a clean slab, with the search for lower states, in the DFT code (96 atoms): 70 s on 16 vCPUs (AMD EPYC).", "rev-vdW-DF2 states of a free atom in the DFT code (1 atoms): 164 s on 8 vCPUs (AMD EPYC).", "rev-vdW-DF2 relaxation of a bulk metal in the DFT code (1 atoms): 9 s on 8 vCPUs (AMD EPYC).", "HSE06+D3(BJ) single point of a clean slab, with the search for lower states, in the DFT code (96 atoms): 40 s on one H100.", "HSE06+D3(BJ) states of a free atom in the DFT code (1 atoms): 80 s on 8 vCPUs (AMD EPYC).", "HSE06+D3(BJ) single point of a clean slab, for its band edges, in the DFT code (96 atoms): 11 s on one H100."]}